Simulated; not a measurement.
{"material": "F-43m ZnS(110) on Immm K₂PtS₂(011)", "family": "junctions of semiconductors and insulators", "design": {"substrate": "K2PtS2", "film": "ZnS", "fit": 1}, "method": "One abrupt interface between two stoichiometric slabs in vacuum, at 0 K, with the film strained to the substrate. Indices are on the axes of each space group's standard setting. Each crystal was relaxed beforehand in r²SCAN+rVV10 in VASP. The learned potential PET-MAD ranked its faces and endings, and with D3 chose the arrangement, and but for magnetic metals and some other magnets set the film's thinning and inner displacements and each slab's far face, which DFT holds as they are. r²SCAN+rVV10 in our DFT code (PAW, 480 eV, dipole correction) relaxed up to 6 Å on each side of the interface, and the same atoms of each slab alone, for up to three pairs of endings. The values are those of the pair with the highest work of separation less the cost of its two cuts, which is the potential's less what the bare slabs gain in DFT. Band edges are those of the unstrained bulk crystals in HSE06, plus any spin–orbit shift from r²SCAN in VASP, lined up by the atoms' potentials in each slab's middle, and followed to the interface along any field there.", "check_against_measurements": {"summary": "The valence offsets were compared with published measurements on 103 pairs, whatever face was measured, and the conduction offsets on 40, many of them derived from measured gaps. They were 0.91 and 0.93 eV off (root mean square). Half of the valence offsets were within 0.38 eV, but 19 missed by over 1 eV, and the worst by 3.9 eV. Sorted afterwards, those with a face that is said to be made neutral by a partly filled plane, or with a warning of a field, did no better than predicting no change, and those with a gap of over 6 eV were about 1.2 eV off. The work and the dipole are unchecked. About a fifth of the library was added after this comparison: most of its magnets, ordered alloys and semimetals, every crystal of over 24 atoms, and those with Pr, Nd or a noble gas.", "properties": {"valence offset": {"bar": "missed, with a mean error in a change of 0.92 eV, against a bar of 0.35 and 1.76 for predicting no change", "least_change_taken_as_resolved": "0.95 eV"}, "conduction offset": {"bar": "missed, with a mean error in a change of 0.70 eV, against a bar of 0.35 and 1.42 for predicting no change", "least_change_taken_as_resolved": "0.95 eV"}}}, "known_limit": "Our DFT code often warns that a k-mesh, which is shifted off Γ, lacks the crystal's symmetry. For 107 bulk crystals with that warning, the HSE06 gaps were within 0.1 eV of VASP's. Its effect on the slabs is untested.", "warnings": ["Nothing tests how far the two crystals would react in time, or whether this interface could be grown. Other faces, endings or oxygen contents can give very different values."], "substrate": {"formula": "K2PtS2", "space_group": "Immm", "lattice_lengths_A": [3.61, 7.057, 9.307], "face": "(011)", "cells_in_the_ending": 1, "outer_planes_before_relaxing": "K, S at 0.5 Å, Pt at 1.7 Å, S at 3.0 Å", "on_the_relaxed_bare_face": "each element's outermost atom lies at a depth of 0.0 Å for K, 0.3 Å for S and 1.6 Å for Pt", "hse06_gap_eV": 2.4, "r2scan_rvv10_gap_without_spin_orbit_coupling_eV": 1.49, "spin_orbit_coupling_included": true, "bare_ionisation_energy_eV": 3.67, "bare_electron_affinity_eV": 1.26}, "film": {"formula": "ZnS", "space_group": "F-43m", "lattice_lengths_A": [5.37, 5.37, 5.37], "face": "(110)", "cells_in_the_ending": 1, "outer_planes_before_relaxing": "ZnS, ZnS at 1.9 Å", "on_the_relaxed_bare_face": "each element's outermost atom lies at a depth of 0.0 Å for S and 0.5 Å for Zn", "note": "The lattice lengths are the unstrained crystal's, and the bare levels the strained film's.", "hse06_gap_eV": 3.4, "r2scan_rvv10_gap_without_spin_orbit_coupling_eV": 2.7, "spin_orbit_coupling_included": true, "bare_ionisation_energy_eV": 6.76, "bare_electron_affinity_eV": 3.36}, "fit": "6 cells of ZnS(110) on 6 of K₂PtS₂(011), with [001] along [100], in 126.5 Å² and 240 atoms; the film is strained by +2.5% and +0.8% in the plane and −0.9% along its normal", "values": {"valence_offset_eV": -1.33, "conduction_offset_eV": -0.33, "work_of_separation_J_per_m2": 0.36, "shortest_distance_across_A": 2.42, "interface_dipole_eV": 1.77, "alignment": "staggered (type II), with the lower conduction edge in ZnS and the higher valence edge in K₂PtS₂"}, "standard_errors": {}, "definitions": {"valence_offset_eV": "The film's valence edge less the substrate's.", "conduction_offset_eV": "The film's conduction edge less the substrate's.", "work_of_separation_J_per_m2": "The energy to part the interface into two relaxed slabs, with the film still strained.", "shortest_distance_across_A": "The shortest distance between an atom of the substrate and one of the film.", "interface_dipole_eV": "How far joining raises the film's levels against the substrate's, from where a common vacuum level puts them."}, "search": ["the learned potential PET-MAD, with D3's dispersion, relaxed 32 placings, and has a work of separation of 0.43 J/m² for this one", "K₂PtS₂ ends, before relaxing and in one cell of its face, in K, S at 0.5 Å, Pt at 1.7 Å, S at 3.0 Å", "ZnS ends, before relaxing and in one cell of its face, in ZnS, ZnS at 1.9 Å"], "other_endings": [], "bonding": "shortest distance across 2.42 Å (Zn–S, the film's atom first); contacts within 1.17 times their covalent radii and 0.7 Å of both atoms' shortest: Zn–S 1.6 per nm² at 2.42–2.46 Å, S–K 4.0 per nm² at 3.03–3.54 Å, Zn–K 3.2 per nm² at 3.46–3.62 Å", "structure": {"cell_A": [[-10.83, 0.0, 0.0], [0.0, -11.68, 0.0], [0.0, 0.0, 53.76]], "symbols": "K S Pt S K K S Pt S K K S Pt S K K S Pt S K K S Pt S K K S Pt S K K S Pt S K K S Pt S K K S Pt S K K S Pt S K K S Pt S K K S Pt S K K S Pt S K K S Pt S K K S Pt S K K S Pt S K K S Pt S K K S Pt S K K S Pt S K K S Pt S K K S Pt S K K S Pt S K K S Pt S K K S Pt S K Zn S Zn S Zn S Zn S Zn S Zn S Zn S Zn S Zn S Zn S Zn S Zn S Zn S Zn S Zn S Zn S Zn S Zn S Zn S Zn S Zn S Zn S Zn S Zn S Zn S Zn S Zn S Zn S Zn S Zn S Zn S Zn S Zn S Zn S Zn S Zn S Zn S Zn S Zn S Zn S Zn S Zn S Zn S Zn S Zn S Zn S Zn S Zn S Zn S Zn S Zn S Zn S Zn S Zn S Zn S Zn S Zn S Zn S Zn S Zn S", "substrate_atoms": 120, "positions_from_the_learned_potential_A": [[-9.03, -4.55, 7.03], [-7.22, -1.98, 7.39], [-9.03, -1.1, 8.64], [-7.22, -0.17, 9.86], [-7.22, -3.36, 10.39], [-9.03, -0.41, 12.51], [-9.03, -3.62, 13.02], [-7.22, -2.69, 14.24], [-9.03, -1.76, 15.47], [-9.03, -4.97, 15.97], [-7.22, -1.98, 18.14], [-7.22, -5.19, 18.64], [-9.03, -4.26, 19.87], [-7.22, -3.34, 21.09], [-9.03, -0.7, 21.6], [-9.04, -3.55, 23.69], [-7.34, -0.85, 24.38], [-7.22, -5.93, 25.37], [-9.09, -4.96, 26.46], [-7.2, -2.61, 26.96], [-5.42, -4.55, 7.03], [-3.61, -1.98, 7.39], [-5.42, -1.1, 8.64], [-3.61, -0.17, 9.86], [-3.61, -3.36, 10.39], [-5.42, -0.41, 12.51], [-5.42, -3.62, 13.02], [-3.61, -2.69, 14.24], [-5.42, -1.76, 15.47], [-5.42, -4.97, 15.97], [-3.61, -1.98, 18.14], [-3.61, -5.19, 18.64], [-5.42, -4.26, 19.87], [-3.61, -3.34, 21.09], [-5.42, -0.7, 21.6], [-5.41, -3.6, 23.74], [-3.57, -0.91, 24.29], [-3.61, -5.9, 25.36], [-5.42, -5.08, 26.65], [-3.64, -2.56, 27.14], [-7.22, -10.39, 7.03], [-5.42, -7.82, 7.39], [-7.23, -6.94, 8.64], [-5.42, -6.01, 9.86], [-5.42, -9.2, 10.39], [-7.22, -6.25, 12.51], [-7.22, -9.46, 13.02], [-5.42, -8.53, 14.24], [-7.22, -7.6, 15.47], [-7.22, -10.81, 15.97], [-5.42, -7.82, 18.14], [-5.42, -11.03, 18.64], [-7.22, -10.1, 19.87], [-5.42, -9.18, 21.09], [-7.22, -6.54, 21.6], [-7.19, -9.44, 23.81], [-5.41, -6.88, 24.21], [-5.41, -0.06, 25.54], [-7.07, -10.83, 26.94], [-5.22, -8.19, 27.53], [-1.81, -4.55, 7.03], [-0.0, -1.98, 7.39], [-1.81, -1.1, 8.64], [-0.0, -0.17, 9.86], [-0.0, -3.36, 10.39], [-1.81, -0.41, 12.51], [-1.81, -3.62, 13.02], [-0.0, -2.69, 14.24], [-1.81, -1.76, 15.47], [-1.81, -4.97, 15.97], [-0.0, -1.98, 18.14], [0.0, -5.19, 18.64], [-1.81, -4.26, 19.87], [-0.0, -3.34, 21.09], [-1.81, -0.7, 21.6], [-1.78, -3.51, 23.72], [-10.76, -0.89, 24.49], [-0.0, -5.89, 25.22], [-1.74, -4.95, 26.47], [-10.74, -2.46, 27.45], [-3.61, -10.39, 7.03], [-1.81, -7.82, 7.39], [-3.62, -6.94, 8.64], [-1.81, -6.01, 9.86], [-1.81, -9.2, 10.39], [-3.61, -6.25, 12.51], [-3.61, -9.46, 13.02], [-1.81, -8.53, 14.24], [-3.61, -7.6, 15.47], [-3.61, -10.81, 15.97], [-1.81, -7.82, 18.14], [-1.81, -11.03, 18.64], [-3.61, -10.1, 19.87], [-1.81, -9.18, 21.09], [-3.61, -6.54, 21.6], [-3.63, -9.45, 23.74], [-1.84, -6.82, 24.07], [-1.82, -0.03, 25.64], [-3.66, -10.8, 26.73], [-1.8, -8.19, 26.85], [-0.0, -10.39, 7.03], [-9.03, -7.82, 7.39], [-0.01, -6.94, 8.64], [-9.03, -6.01, 9.86], [-9.03, -9.2, 10.39], [-0.0, -6.25, 12.51], [-0.0, -9.46, 13.02], [-9.03, -8.53, 14.24], [0.0, -7.6, 15.47], [0.0, -10.81, 15.97], [-9.03, -7.82, 18.14], [-9.03, -11.03, 18.64], [0.0, -10.1, 19.87], [-9.03, -9.18, 21.09], [0.0, -6.54, 21.6], [-10.82, -9.48, 23.74], [-8.99, -6.88, 24.12], [-9.02, -0.03, 25.84], [-0.12, -10.89, 27.13], [-9.09, -8.09, 27.1], [-4.27, -9.08, 46.2], [-5.3, -11.02, 46.73], [-1.18, -7.13, 44.82], [-2.51, -9.08, 44.75], [-3.89, -9.08, 42.85], [-5.23, -7.13, 42.89], [-6.59, -11.03, 40.99], [-2.5, -9.08, 40.99], [-3.89, -9.08, 39.11], [-5.21, -11.03, 39.11], [-1.18, -7.14, 37.23], [-2.5, -9.08, 37.23], [-3.89, -9.08, 35.35], [-5.21, -7.14, 35.35], [-1.21, -7.16, 33.52], [-2.54, -9.1, 33.43], [-3.89, -9.21, 31.5], [-5.16, -7.18, 31.64], [-1.58, -7.09, 30.28], [-2.51, -9.05, 29.64], [-9.69, -9.08, 46.2], [-10.71, -11.02, 46.73], [-6.6, -7.13, 44.82], [-7.92, -9.08, 44.75], [-9.31, -9.08, 42.85], [-10.64, -7.13, 42.89], [-1.18, -11.03, 40.99], [-7.92, -9.08, 40.99], [-9.3, -9.08, 39.11], [-10.63, -11.03, 39.11], [-6.59, -7.14, 37.23], [-7.92, -9.08, 37.23], [-9.3, -9.08, 35.35], [-10.63, -7.14, 35.35], [-6.6, -7.16, 33.52], [-7.91, -9.11, 33.47], [-9.31, -9.13, 31.6], [-10.61, -7.14, 31.64], [-6.99, -7.06, 30.33], [-7.97, -9.0, 29.72], [-4.27, -1.29, 46.2], [-5.3, -3.24, 46.73], [-1.18, -11.03, 44.82], [-2.51, -1.29, 44.75], [-3.89, -1.29, 42.85], [-5.23, -11.03, 42.89], [-6.59, -3.24, 40.99], [-2.5, -1.3, 40.99], [-3.89, -1.3, 39.11], [-5.21, -3.24, 39.11], [-1.18, -11.03, 37.23], [-2.5, -1.3, 37.23], [-3.89, -1.3, 35.35], [-5.21, -11.03, 35.35], [-1.16, -11.03, 33.43], [-2.53, -1.27, 33.43], [-3.85, -1.18, 31.47], [-5.32, -11.05, 31.34], [-1.13, -11.01, 29.42], [-2.43, -1.32, 29.63], [-9.69, -1.29, 46.2], [-10.71, -3.24, 46.73], [-6.6, -11.03, 44.82], [-7.92, -1.29, 44.75], [-9.31, -1.29, 42.85], [-10.64, -11.03, 42.89], [-1.18, -3.24, 40.99], [-7.92, -1.3, 40.99], [-9.3, -1.3, 39.11], [-10.63, -3.24, 39.11], [-6.59, -11.03, 37.23], [-7.92, -1.3, 37.23], [-9.3, -1.3, 35.35], [-10.63, -11.03, 35.35], [-6.54, -11.03, 33.39], [-7.93, -1.27, 33.45], [-9.33, -1.23, 31.58], [-10.67, -11.01, 31.46], [-6.93, -11.09, 29.4], [-8.09, -1.43, 29.64], [-4.27, -5.18, 46.2], [-5.3, -7.13, 46.73], [-1.18, -3.24, 44.82], [-2.51, -5.19, 44.75], [-3.89, -5.19, 42.85], [-5.23, -3.24, 42.89], [-6.59, -7.14, 40.99], [-2.5, -5.19, 40.99], [-3.89, -5.19, 39.11], [-5.21, -7.14, 39.11], [-1.18, -3.24, 37.23], [-2.5, -5.19, 37.23], [-3.89, -5.19, 35.35], [-5.21, -3.24, 35.35], [-1.22, -3.22, 33.53], [-2.5, -5.19, 33.49], [-3.93, -5.19, 31.64], [-5.16, -3.19, 31.64], [-1.59, -3.3, 30.33], [-2.66, -5.19, 29.72], [-9.69, -5.18, 46.2], [-10.71, -7.13, 46.73], [-6.6, -3.24, 44.82], [-7.92, -5.19, 44.75], [-9.31, -5.19, 42.85], [-10.64, -3.24, 42.89], [-1.18, -7.14, 40.99], [-7.92, -5.19, 40.99], [-9.3, -5.19, 39.11], [-10.63, -7.14, 39.11], [-6.59, -3.24, 37.23], [-7.92, -5.19, 37.23], [-9.3, -5.19, 35.35], [-10.63, -3.24, 35.35], [-6.6, -3.21, 33.51], [-7.9, -5.19, 33.48], [-9.32, -5.19, 31.63], [-10.61, -3.24, 31.67], [-6.99, -3.28, 30.33], [-8.01, -5.18, 29.71]], "relaxed_positions_A": [[-9.03, -4.55, 7.03], [-7.22, -1.98, 7.39], [-9.03, -1.1, 8.64], [-7.22, -0.17, 9.86], [-7.22, -3.36, 10.39], [-9.03, -0.41, 12.51], [-9.03, -3.62, 13.02], [-7.22, -2.69, 14.24], [-9.03, -1.76, 15.47], [-9.03, -4.97, 15.97], [-7.22, -1.98, 18.14], [-7.22, -5.19, 18.64], [-9.03, -4.26, 19.87], [-7.22, -3.34, 21.09], [-9.03, -0.7, 21.6], [-9.04, -3.59, 23.69], [-7.35, -0.84, 24.39], [-7.21, -5.91, 25.4], [-9.08, -4.96, 26.5], [-7.21, -2.6, 26.95], [-5.42, -4.55, 7.03], [-3.61, -1.98, 7.39], [-5.42, -1.1, 8.64], [-3.61, -0.17, 9.86], [-3.61, -3.36, 10.39], [-5.42, -0.41, 12.51], [-5.42, -3.62, 13.02], [-3.61, -2.69, 14.24], [-5.42, -1.76, 15.47], [-5.42, -4.97, 15.97], [-3.61, -1.98, 18.14], [-3.61, -5.19, 18.64], [-5.42, -4.26, 19.87], [-3.61, -3.34, 21.09], [-5.42, -0.7, 21.6], [-5.41, -3.62, 23.74], [-3.57, -0.88, 24.3], [-3.6, -5.88, 25.39], [-5.41, -5.05, 26.68], [-3.63, -2.54, 27.11], [-7.22, -10.39, 7.03], [-5.42, -7.82, 7.39], [-7.23, -6.94, 8.64], [-5.42, -6.01, 9.86], [-5.42, -9.2, 10.39], [-7.22, -6.25, 12.51], [-7.22, -9.46, 13.02], [-5.42, -8.53, 14.24], [-7.22, -7.6, 15.47], [-7.22, -10.81, 15.97], [-5.42, -7.82, 18.14], [-5.42, -11.03, 18.64], [-7.22, -10.1, 19.87], [-5.42, -9.18, 21.09], [-7.22, -6.54, 21.6], [-7.19, -9.43, 23.8], [-5.4, -6.89, 24.25], [-5.41, -0.05, 25.57], [-7.08, -10.8, 26.95], [-5.25, -8.13, 27.43], [-1.81, -4.55, 7.03], [-0.0, -1.98, 7.39], [-1.81, -1.1, 8.64], [-0.0, -0.17, 9.86], [-0.0, -3.36, 10.39], [-1.81, -0.41, 12.51], [-1.81, -3.62, 13.02], [0.0, -2.69, 14.24], [-1.81, -1.76, 15.47], [-1.81, -4.97, 15.97], [0.0, -1.98, 18.14], [0.0, -5.19, 18.64], [-1.81, -4.26, 19.87], [0.0, -3.34, 21.09], [-1.81, -0.7, 21.6], [-1.78, -3.53, 23.72], [-10.76, -0.89, 24.52], [0.0, -5.88, 25.25], [-1.74, -4.93, 26.5], [-10.74, -2.46, 27.41], [-3.61, -10.39, 7.03], [-1.81, -7.82, 7.39], [-3.62, -6.94, 8.64], [-1.81, -6.01, 9.86], [-1.81, -9.2, 10.39], [-3.61, -6.25, 12.51], [-3.61, -9.46, 13.02], [-1.81, -8.53, 14.24], [-3.61, -7.6, 15.47], [-3.61, -10.81, 15.97], [-1.81, -7.82, 18.14], [-1.81, -11.03, 18.64], [-3.61, -10.1, 19.87], [-1.81, -9.18, 21.09], [-3.61, -6.54, 21.6], [-3.63, -9.44, 23.74], [-1.84, -6.81, 24.08], [-1.82, -0.02, 25.68], [-3.67, -10.82, 26.8], [-1.82, -8.17, 26.84], [-0.0, -10.39, 7.03], [-9.03, -7.82, 7.39], [-0.01, -6.94, 8.64], [-9.03, -6.01, 9.86], [-9.03, -9.2, 10.39], [0.0, -6.25, 12.51], [0.0, -9.46, 13.02], [-9.03, -8.53, 14.24], [0.0, -7.6, 15.47], [0.0, -10.81, 15.97], [-9.03, -7.82, 18.14], [-9.03, -11.03, 18.64], [0.0, -10.1, 19.87], [-9.03, -9.18, 21.09], [0.0, -6.54, 21.6], [-10.83, -9.47, 23.73], [-8.99, -6.87, 24.12], [-9.02, -0.02, 25.85], [-0.12, -10.86, 27.15], [-9.08, -8.08, 27.05], [-4.27, -9.08, 46.21], [-5.3, -11.03, 46.75], [-1.19, -7.13, 44.84], [-2.51, -9.08, 44.76], [-3.9, -9.08, 42.86], [-5.23, -7.14, 42.91], [-6.6, -11.03, 41.01], [-2.51, -9.08, 41.01], [-3.89, -9.09, 39.13], [-5.21, -11.03, 39.13], [-1.18, -7.14, 37.24], [-2.51, -9.08, 37.24], [-3.89, -9.09, 35.36], [-5.21, -7.14, 35.36], [-1.22, -7.16, 33.53], [-2.54, -9.11, 33.45], [-3.88, -9.22, 31.5], [-5.16, -7.18, 31.67], [-1.57, -7.09, 30.28], [-2.49, -9.06, 29.66], [-9.69, -9.08, 46.21], [-10.71, -11.03, 46.75], [-6.6, -7.13, 44.84], [-7.92, -9.08, 44.76], [-9.31, -9.08, 42.86], [-10.64, -7.14, 42.91], [-1.18, -11.03, 41.01], [-7.92, -9.08, 41.01], [-9.3, -9.09, 39.13], [-10.63, -11.03, 39.13], [-6.6, -7.14, 37.24], [-7.92, -9.08, 37.24], [-9.3, -9.09, 35.36], [-10.63, -7.14, 35.36], [-6.61, -7.17, 33.52], [-7.92, -9.11, 33.49], [-9.31, -9.14, 31.6], [-10.61, -7.14, 31.68], [-6.97, -7.06, 30.33], [-7.98, -8.99, 29.73], [-4.27, -1.29, 46.21], [-5.3, -3.24, 46.75], [-1.19, -11.03, 44.84], [-2.51, -1.29, 44.76], [-3.9, -1.3, 42.86], [-5.23, -11.03, 42.91], [-6.6, -3.24, 41.01], [-2.51, -1.3, 41.01], [-3.89, -1.3, 39.13], [-5.21, -3.24, 39.13], [-1.18, -11.03, 37.24], [-2.51, -1.3, 37.24], [-3.89, -1.3, 35.36], [-5.21, -11.03, 35.36], [-1.16, -11.03, 33.42], [-2.53, -1.27, 33.45], [-3.85, -1.17, 31.47], [-5.32, -11.05, 31.35], [-1.11, -11.01, 29.39], [-2.41, -1.32, 29.65], [-9.69, -1.29, 46.21], [-10.71, -3.24, 46.75], [-6.6, -11.03, 44.84], [-7.92, -1.29, 44.76], [-9.31, -1.3, 42.86], [-10.64, -11.03, 42.91], [-1.18, -3.24, 41.01], [-7.92, -1.3, 41.01], [-9.3, -1.3, 39.13], [-10.63, -3.24, 39.13], [-6.6, -11.03, 37.24], [-7.92, -1.3, 37.24], [-9.3, -1.3, 35.36], [-10.63, -11.03, 35.36], [-6.54, -11.04, 33.38], [-7.93, -1.28, 33.47], [-9.33, -1.23, 31.59], [-10.67, -11.02, 31.48], [-6.97, -11.08, 29.35], [-8.09, -1.43, 29.66], [-4.27, -5.18, 46.21], [-5.3, -7.13, 46.75], [-1.19, -3.24, 44.84], [-2.51, -5.19, 44.76], [-3.9, -5.19, 42.86], [-5.23, -3.24, 42.91], [-6.6, -7.14, 41.01], [-2.51, -5.19, 41.01], [-3.89, -5.19, 39.13], [-5.21, -7.14, 39.13], [-1.18, -3.24, 37.24], [-2.51, -5.19, 37.24], [-3.89, -5.19, 35.36], [-5.21, -3.24, 35.36], [-1.22, -3.22, 33.54], [-2.51, -5.19, 33.51], [-3.93, -5.19, 31.64], [-5.16, -3.19, 31.66], [-1.58, -3.31, 30.32], [-2.65, -5.19, 29.74], [-9.69, -5.18, 46.21], [-10.71, -7.13, 46.75], [-6.6, -3.24, 44.84], [-7.92, -5.19, 44.76], [-9.31, -5.19, 42.86], [-10.64, -3.24, 42.91], [-1.18, -7.14, 41.01], [-7.92, -5.19, 41.01], [-9.3, -5.19, 39.13], [-10.63, -7.14, 39.13], [-6.6, -3.24, 37.24], [-7.92, -5.19, 37.24], [-9.3, -5.19, 35.36], [-10.63, -3.24, 35.36], [-6.61, -3.22, 33.52], [-7.9, -5.19, 33.51], [-9.33, -5.19, 31.63], [-10.61, -3.24, 31.69], [-6.97, -3.28, 30.33], [-8.02, -5.18, 29.74]], "largest_force_eV_per_A": 0.06}, "run_times": ["structure search with the learned potential PET-MAD and D3 (240 atoms): 404 s on 16 vCPUs (AMD EPYC).", "r²SCAN+rVV10 potentials and edges of a bulk crystal in our DFT code, 2 runs (2 to 5 atoms): 4 to 10 s each on 16 vCPUs (AMD EPYC, Intel Xeon).", "HSE06 band edges of a bulk crystal in our DFT code, 2 runs (2 to 5 atoms): 9 to 16 s each on 16 vCPUs (Intel Xeon).", "r²SCAN+rVV10 relaxation of a slab in our DFT code, 3 runs (120 to 240 atoms): 46 to 736 s each on 16 vCPUs (AMD EPYC).", "r²SCAN+rVV10 single point of a slab in our DFT code, 3 runs (120 to 240 atoms): 55 to 257 s each on 16 vCPUs (AMD EPYC, Intel Xeon)."]}